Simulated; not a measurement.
{"material": "P6/mmm YSi₂(10-10) on P4/nmm LaSF(001)", "family": "metals on semiconductors and insulators", "design": {"substrate": "LaSF", "film": "YSi2 P6/mmm", "fit": 1}, "method": "One abrupt interface between two stoichiometric slabs in vacuum, at 0 K, with the film strained to the substrate. Indices are on the axes of each space group's standard setting. Each crystal was relaxed beforehand in r²SCAN+rVV10 in VASP. The learned potential PET-MAD ranked its faces and endings, and with D3 chose the arrangement, and but for magnetic metals and some other magnets set the film's thinning and inner displacements and each slab's far face, which DFT holds as they are. r²SCAN+rVV10 in our DFT code (PAW, 480 eV, dipole correction) relaxed up to 6 Å on each side of the interface, and the same atoms of each slab alone, for up to three pairs of endings. The values are those of the pair with the highest work of separation less the cost of its two cuts, which is the potential's less what the bare slabs gain in DFT. Band edges are those of the unstrained bulk crystals in HSE06, plus any spin–orbit shift from r²SCAN in VASP, lined up by the atoms' potentials in each slab's middle, and followed to the interface along any field there.", "check_against_measurements": {"summary": "The barriers were compared with published measurements on 249 pairs, whatever face was measured and with a pair's two barriers related by its measured gap, and were 0.45 eV off for electrons and 0.53 for holes (root mean square), with the largest misses on wide gaps. Their differences between two substrates under one metal beat predicting none, though for electrons only narrowly without the gaps of over 5 eV, but those between two metals on one substrate didn't: they were 0.44 eV off against 0.38, though 70% of those measured at 0.2 eV or more had the right sign. The works were compared with those of 62 pairs, mostly from liquid drops on ceramics or glass and then raised by 28% (the median by which the solid metals' calculated surface energies exceed their liquids' measured surface tensions), and were 0.76 J/m² too high on average, most of all on nitrides, SiC and diamond, and their differences were worse than predicting none (1.04 against 0.54 J/m²). The dipole is unchecked. Where two metals' barriers were calculated to differ by 0.65 eV or more, the measured difference was typically a third of that, so a ranking of metals is the calculation's, and may not hold in real contacts. The 25 electron barriers that were calculated at 0.6 eV or less, with 1.5 eV or more for holes, were 0.5 eV too low on average. About a fifth of the library was added after this comparison: most of its magnets, ordered alloys and semimetals, every crystal of over 24 atoms, and those with Pr, Nd or a noble gas. Eleven electron barriers with those metals, seven of them Cr's, were then 0.77 eV off, or 0.43 without Cr on BN, which was 2.2 eV too low. Three more were stopped unfinished.", "properties": {"electron barrier": {"bar": "missed, with an error in a change of substrate of 0.63 eV, against a bar of 0.40 and 1.31 for predicting no change", "least_change_taken_as_resolved": "0.65 eV"}, "hole barrier": {"bar": "missed, with an error in a change of substrate of 0.80 eV, against a bar of 0.40 and 1.71 for predicting no change", "least_change_taken_as_resolved": "0.8 eV"}}, "failed": {"a barrier's change between two metals on one substrate": "an error of 0.44 eV, against a bar of 0.40 and 0.38 for predicting no change", "work of separation": "an error in a change of 1.04 J/m², against a bar of 0.45 and 0.54 for predicting no change"}}, "known_limit": "Against measurements of liquid metals on crystals with a gap, this method's works of separation did worse than predicting no change. They are those of ideal, clean faces, and can be many times the measured ones, above all on diamond, SiC and nitrides.", "warnings": ["Nothing tests how far the two crystals would react in time, or whether this interface could be grown. Other faces, endings or oxygen contents can give very different values."], "caution": "Some of these results are doubtful; see the notes after them.", "substrate": {"formula": "LaSF", "space_group": "P4/nmm", "lattice_lengths_A": [4.039, 4.039, 6.932], "face": "(001)", "cells_in_the_ending": 1, "outer_planes_before_relaxing": "S, La at 0.8 Å, F₂ at 2.4 Å", "on_the_relaxed_bare_face": "each element's outermost atom lies at a depth of 0.0 Å for S, 0.9 Å for La and 2.5 Å for F", "hse06_gap_eV": 2.35, "r2scan_rvv10_gap_without_spin_orbit_coupling_eV": 1.82, "spin_orbit_coupling_included": true, "bare_ionisation_energy_eV": 7.01, "bare_electron_affinity_eV": 4.66}, "film": {"formula": "YSi2", "space_group": "P6/mmm", "lattice_lengths_A": [4.067, 4.067, 3.975], "face": "(10-10)", "cells_in_the_ending": 1, "outer_planes_before_relaxing": "Si, Y at 1.2 Å, Si at 2.3 Å", "on_the_relaxed_bare_face": "each element's outermost atom lies at a depth of 0.0 Å for Si and 1.1 Å for Y", "note": "The lattice lengths are the unstrained crystal's, and the bare levels the strained film's.", "bare_work_function_eV": 4.56}, "fit": "1 cell of YSi₂(10-10) on 1 of LaSF(001), with [1-210] along [100], in 16.3 Å² and 30 atoms; the film is strained by +1.6% and −0.7% in the plane and +0.1% along its normal", "values": {"electron_barrier_eV": -0.0, "hole_barrier_eV": 2.36, "work_of_separation_J_per_m2": 0.95, "shortest_distance_across_A": 2.87, "interface_dipole_eV": -0.09}, "standard_errors": {"electron_barrier_eV": 0.2, "hole_barrier_eV": 0.2, "interface_dipole_eV": 0.2}, "definitions": {"electron_barrier_eV": "The substrate's conduction edge less the Fermi level.", "hole_barrier_eV": "The Fermi level less the substrate's valence edge.", "work_of_separation_J_per_m2": "The energy to part the interface into two relaxed slabs, with the film still strained.", "shortest_distance_across_A": "The shortest distance between an atom of the substrate and one of the film.", "interface_dipole_eV": "How far joining raises the film's levels against the substrate's, from where a common vacuum level puts them.", "standard_errors": "Rough allowances for tied endings, a field in a slab, charge in r²SCAN's bands or a semimetal's gap on the k-mesh. They aren't statistical, and leave out the method's own error."}, "search": ["the learned potential PET-MAD, with D3's dispersion, relaxed 32 placings, and has a work of separation of 1.01 J/m² for this one", "LaSF ends, before relaxing and in one cell of its face, in S, La at 0.8 Å, F₂ at 2.4 Å", "YSi₂ ends, before relaxing and in one cell of its face, in Si, Y at 1.2 Å, Si at 2.3 Å"], "other_endings": [], "bonding": "shortest distance across 2.87 Å (Y–S, the film's atom first); contacts within 1.17 times their covalent radii and 0.7 Å of both atoms' shortest: Y–S 6.1 per nm² at 2.87 Å, Si–La 6.1 per nm² at 3.07 Å", "structure": {"cell_A": [[4.039, 0.0, 0.0], [0.0, 4.039, 0.0], [0.0, 0.0, 48.0]], "symbols": "S La F F La S S La F F La S S La F F La S Si Y Si Si Y Si Si Y Si Si Y Si", "substrate_atoms": 18, "positions_from_the_learned_potential_A": [[2.02, 0.0, 7.13], [0.0, 2.01, 8.03], [0.01, 4.03, 9.64], [2.02, 2.02, 9.64], [2.02, 4.04, 11.25], [0.0, 2.02, 12.07], [2.02, 0.0, 14.18], [0.0, 2.02, 15.0], [0.0, 0.0, 16.59], [2.02, 2.02, 16.59], [2.02, 0.0, 18.18], [0.0, 2.02, 19.0], [2.02, 0.0, 21.11], [0.0, 2.02, 21.9], [0.0, 4.04, 23.56], [2.02, 2.02, 23.55], [2.02, 4.04, 25.12], [4.03, 2.02, 26.01], [4.03, 0.01, 40.87], [2.01, 2.03, 39.78], [4.04, 0.02, 38.6], [2.01, 0.01, 37.39], [4.03, 2.03, 36.19], [2.01, 0.01, 35.08], [4.04, 0.02, 33.9], [2.02, 2.03, 32.79], [4.04, 0.02, 31.59], [2.02, 0.0, 30.42], [4.03, 2.02, 28.81], [2.01, 4.04, 28.19]], "relaxed_positions_A": [[2.02, 0.0, 7.13], [0.0, 2.01, 8.03], [0.01, 4.03, 9.64], [2.02, 2.02, 9.64], [2.02, 4.04, 11.25], [0.0, 2.02, 12.07], [2.02, 0.0, 14.18], [0.0, 2.02, 15.0], [0.0, 0.0, 16.59], [2.02, 2.02, 16.59], [2.02, 0.0, 18.18], [0.0, 2.02, 19.0], [2.02, 0.0, 21.11], [-0.0, 2.02, 21.93], [-0.0, 4.04, 23.53], [2.02, 2.02, 23.53], [2.02, 4.04, 25.12], [4.04, 2.02, 25.99], [4.03, 0.01, 40.81], [2.01, 2.03, 39.72], [4.04, 0.02, 38.54], [2.02, 0.01, 37.33], [4.03, 2.03, 36.13], [2.02, 0.01, 35.02], [4.04, 0.01, 33.84], [2.02, 2.03, 32.78], [4.04, 0.02, 31.57], [2.02, -0.0, 30.41], [4.04, 2.02, 28.86], [2.02, 4.04, 28.19]], "largest_force_eV_per_A": 0.025}, "notes_on_the_results": {"warnings": ["The Fermi level has reached r²SCAN's own conduction band, whose carriers hold it back, so the barriers are less sure. The edges are read just behind the relaxed atoms.", "A negative barrier's size isn't reliable, since the edges were corrected after the charge had settled, and the k-mesh misses the band's extremum. It means that there is little or no barrier, and that the other is about the gap."]}, "run_times": ["structure search with the learned potential PET-MAD and D3 (30 atoms): 72 s on 16 vCPUs (AMD EPYC).", "r²SCAN+rVV10 potentials and edges of a bulk crystal in our DFT code (6 atoms): 9 s on 16 vCPUs (Intel Xeon).", "HSE06 band edges of a bulk crystal in our DFT code (6 atoms): 19 s on 16 vCPUs (Intel Xeon).", "r²SCAN+rVV10 relaxation of a slab in our DFT code, 3 runs (12 to 30 atoms): 17 to 46 s each on 16 vCPUs (AMD EPYC, Intel Xeon).", "r²SCAN+rVV10 single point of a slab in our DFT code, 3 runs (12 to 30 atoms): 8 to 27 s each on 16 vCPUs (AMD EPYC, Intel Xeon)."]}